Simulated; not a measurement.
{"series": "The 180° wall on (10-10), the zigzag inversion boundary IDB*, in AlN with about 67% of its Al replaced, in arrangement 1", "what_changes": "the guests", "about": "These values are gathered from the members' own records, and the series may have further members that aren't given here. A pair of members is compared in the methods that have both. The methods disagree on it if two put it in opposite orders, each by more than any stated margin, and it's otherwise too close to tell if one is within that margin. Signs are counted likewise. A percentage is null where the mean size is within the margin. Agreement between methods doesn't show that they're right.", "quantities": [{"quantity": "the wall's energy, in mJ/m²", "methods_and_checks": ["Plane-wave PAW DFT at 0 K in the DFT code. The structures are r²SCAN+rVV10's, and the other methods are single points on those, scaled to their own lattices. No directly measured wall energy was found to check these against."], "members": [{"member": "Ga", "r²SCAN+rVV10": 325.0, "r²SCAN": 309.0, "PBEsol": 307.0, "LDA": 327.0, "HSE06": 304.0}, {"member": "Sc and Ga in the ratio 1:1", "r²SCAN+rVV10": 206.0, "r²SCAN": 196.0, "PBEsol": 186.0, "LDA": 197.0, "HSE06": 191.0}], "agreement": {"margin": 10.0, "all methods": {"on_each_member's_sign": {"agree": 2, "disagree": 0}, "on_each_pair's_order": {"agree": 1, "disagree": 0}}, "r²SCAN against r²SCAN+rVV10": {"on_each_member's_sign": {"agree": 2, "disagree": 0}, "on_each_pair's_order": {"agree": 1, "disagree": 0}, "mean_difference": -13.0, "mean_absolute_difference_as_percent_of_the_mean_size": 4.9, "mean_absolute_difference_in_changes_between_members_as_percent_of_their_mean_size": 5.0}, "PBEsol against r²SCAN+rVV10": {"on_each_member's_sign": {"agree": 2, "disagree": 0}, "on_each_pair's_order": {"agree": 1, "disagree": 0}, "mean_difference": -19.0, "mean_absolute_difference_as_percent_of_the_mean_size": 7.2, "mean_absolute_difference_in_changes_between_members_as_percent_of_their_mean_size": 1.7}, "LDA against r²SCAN+rVV10": {"on_each_member's_sign": {"agree": 2, "disagree": 0}, "on_each_pair's_order": {"agree": 1, "disagree": 0}, "mean_difference": -3.5, "mean_absolute_difference_as_percent_of_the_mean_size": 2.1, "mean_absolute_difference_in_changes_between_members_as_percent_of_their_mean_size": 9.2}, "HSE06 against r²SCAN+rVV10": {"on_each_member's_sign": {"agree": 2, "disagree": 0}, "on_each_pair's_order": {"agree": 1, "disagree": 0}, "mean_difference": -18.0, "mean_absolute_difference_as_percent_of_the_mean_size": 6.8, "mean_absolute_difference_in_changes_between_members_as_percent_of_their_mean_size": 5.0}}}, {"quantity": "the mean barrier to one step of the wall, in mJ/m²", "methods_and_checks": ["Plane-wave PAW DFT at 0 K in the DFT code. The structures are r²SCAN+rVV10's, and the other methods are single points on those, scaled to their own lattices. These barriers are for a periodic cell, and none has been checked against a measurement. In AlN eight defects' effects on one changed by 100% of their mean size, on average, in a cell of twice the area. The wall was held flat, so that all the rows of atoms in one plane reverse together. A wall that moves row by row meets lower barriers."], "members": [{"member": "Ga", "r²SCAN+rVV10": 561.0, "r²SCAN": 559.0, "PBEsol": 522.0, "LDA": 550.0, "HSE06": 561.0}, {"member": "Sc and Ga in the ratio 1:1", "r²SCAN+rVV10": 356.0, "r²SCAN": 357.0, "PBEsol": 322.0, "LDA": 337.0, "HSE06": 356.0}], "agreement": {"margin": 10.0, "all methods": {"on_each_member's_sign": {"agree": 2, "disagree": 0}, "on_each_pair's_order": {"agree": 1, "disagree": 0}}, "r²SCAN against r²SCAN+rVV10": {"on_each_member's_sign": {"agree": 2, "disagree": 0}, "on_each_pair's_order": {"agree": 1, "disagree": 0}, "mean_difference": -0.5, "mean_absolute_difference_as_percent_of_the_mean_size": 0.3, "mean_absolute_difference_in_changes_between_members_as_percent_of_their_mean_size": 1.5}, "PBEsol against r²SCAN+rVV10": {"on_each_member's_sign": {"agree": 2, "disagree": 0}, "on_each_pair's_order": {"agree": 1, "disagree": 0}, "mean_difference": -36.5, "mean_absolute_difference_as_percent_of_the_mean_size": 8.0, "mean_absolute_difference_in_changes_between_members_as_percent_of_their_mean_size": 2.4}, "LDA against r²SCAN+rVV10": {"on_each_member's_sign": {"agree": 2, "disagree": 0}, "on_each_pair's_order": {"agree": 1, "disagree": 0}, "mean_difference": -15.0, "mean_absolute_difference_as_percent_of_the_mean_size": 3.3, "mean_absolute_difference_in_changes_between_members_as_percent_of_their_mean_size": 3.9}, "HSE06 against r²SCAN+rVV10": {"on_each_member's_sign": {"agree": 2, "disagree": 0}, "on_each_pair's_order": {"agree": 1, "disagree": 0}, "mean_difference": 0.0, "mean_absolute_difference_as_percent_of_the_mean_size": 0.0, "mean_absolute_difference_in_changes_between_members_as_percent_of_their_mean_size": 0.0}}}]}